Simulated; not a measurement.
{"property": "nucleation of a metal on a surface: a small cluster, flat against heaped", "metal": "Au", "atoms": 4, "substrate": "bare TaC(100)", "series": ["Au clusters on bare TaC(100), by the number of atoms", "Clusters of 4 atoms on bare TaC(100), by the metal", "Clusters of 4 Au atoms, by the substrate"], "slab": "The slab was cut from the bulk crystal, with 4 atomic layers. The lowest 2 are held at the bulk's places. Its cell has 104 atoms. ", "method": "Plane-wave PAW DFT, with a dipole correction, a 3×3 k-mesh and 0.15 eV of Gaussian smearing, from which the energies are extrapolated to none. r²SCAN+rVV10 (cutoff 450 eV) chose the structures. RPBE (420 eV) and PBEsol (420 eV) relaxed those again wherever they give a value, with no wider search. All are on r²SCAN+rVV10's lattice. In the DFT code each final energy had a search for lower electronic states with collinear spins, which doesn't try every magnetic order. There is no spin–orbit, zero-point or thermal term, and no vibrations were calculated. The free atom is in each method's lowest state, which needn't be the real atom's.", "search": "The learned potentials PET-MAD-S v1.6.0 and PET-OMat-S v1.0.0 (with D3) and a third one relaxed 490 random, grown and altered starts, and any that split or came within 4.3 Å of its periodic image was dropped. r²SCAN+rVV10 at 450 eV on a 2×2 k-mesh shifted off Γ began to relax 17 of their low structures, and went on with 8, of which 3 had the full settings. A potential also chose some of the relaxations' steps, but every structure here ends on DFT's own forces (at most 0.06 eV/Å, or 0.08 in the other relaxed methods).", "definitions": "A cluster is heaped if an atom sits on top of others, or stands over 1.2 Å above one and clearly further from the slab, so an upright one counts. Any other is called flat, and can be tilted, puckered or even three-dimensional. Either may be a saddle. One under which a bond of the slab has parted counts apart, as reacted. Reactions, alloying and defects weren't searched for. But for their difference, the energies are of the lower of flat and heaped, and a positive binding is a gain.", "known_errors": "This method missed our own marks against measurements. In r²SCAN+rVV10, dimers' binding on metals had a median error of 47% (0.09 eV; always guessing the measured median gives 34%), too strong in 6 of 14, with the right sign in 10 of 11 changes over 0.1 eV. Lone atoms' binding, nearly all on metals, had a median error of 26% (0.53 eV; always guessing the measured median gives 15%), too strong in 21 of 26, with the right sign in 48 of 62 changes over 0.1 eV. Whether the flat cluster of six is the lower gave the observed wetting in 50 of 59 pairs, and wrongly said 'wets' in 9 and 'does not wet' in 0, while guessing that metals alone are wetted gets 50. No nitride, silica or passivated face was among these. A search of twice the effort from another seed, on 25 random pairs of this sort, ended over 0.1 eV lower for 8 of 129 structures and as much higher for 1 (by at most 1.2 eV, or 11% of that one's binding against free atoms). It found 6 forms that the first hadn't, and missed 3. With a denser mesh (and a metal one layer thicker) or a wider sheet, the binding per atom of 12 clusters of four against free atoms moved by at most 0.09 eV (2%). Heaped less flat moved by at most 0.11 eV (10% of its mean size), but for one case whose new search missed the lowest heap, by 2.0 eV.", "doubts": ["Some of these results are doubtful; see the notes after them."], "energies_eV": {"heaped less flat, for the whole cluster (positive if flat is lower)": {"r²SCAN+rVV10": 0.55, "RPBE": 0.68, "PBEsol": 0.2}, "binding per atom, against lone adatoms": {"r²SCAN+rVV10": 0.3, "RPBE": 0.16, "PBEsol": 0.32}, "binding of the last atom, against a lone adatom": {"r²SCAN+rVV10": 0.65, "RPBE": 0.52, "PBEsol": 0.55}, "energy per atom over the bulk metal": {"r²SCAN+rVV10": 0.61, "RPBE": 0.23, "PBEsol": 0.59}, "binding per atom, against free atoms": {"r²SCAN+rVV10": 3.21, "RPBE": 2.23, "PBEsol": 3.14}, "binding against two clusters, of 2 and 2 atoms": {"r²SCAN+rVV10": 0.78, "RPBE": 0.48, "PBEsol": 0.87}}, "agreement_on_the_sign": {"heaped less flat, for the whole cluster (positive if flat is lower)": "all 3 methods agree", "binding per atom, against lone adatoms": "all 3 methods agree"}, "structures_in_r²SCAN+rVV10": {"surface_cell_ang": [[11.35, 0.0], [0.0, 11.35]], "flat": {"shape": "a line", "raised_atoms": 0, "distances_between_neighbours_ang": [2.61, 2.65, 2.67], "each_atom's_nearest_in_the_slab_ang": ["C 2.68, Ta 2.76, Ta 2.95, C 3.01", "Ta 2.80, C 3.06, C 3.07", "C 2.37", "Ta 2.66"], "heights_over_the_clean_slab's_highest_atom_but_H_ang": [2.26, 2.5, 2.18, 2.6], "largest_move_of_a_slab_atom_but_H_ang": 0.13, "bader_charge_e": -1.28, "atoms'_Hirshfeld_moments_muB": [0.0, 0.0, 0.0, 0.0], "moment_of_the_cell_muB": 0.0, "work_function_eV": 4.35, "binding_within_the_cluster_lifted_off_and_frozen_eV": 5.65, "binding_of_that_frozen_cluster_to_the_slab_eV": 7.2, "distance_to_its_periodic_image_ang": 4.8, "atoms_from_its_middle_ang": ["Au -3.65 -1.45 -0.13", "Au -1.25 -0.35 0.12", "Au 1.18 0.54 -0.20", "Au 3.72 1.25 0.21"], "nearest_slab_atoms_ang": ["C 1.62 1.06 -2.48", "Ta 3.80 1.47 -2.43", "C -4.54 -2.49 -2.43", "Ta -2.31 -2.04 -2.47", "Ta -0.60 0.61 -2.44", "Ta -4.95 -0.28 -2.50", "C -2.76 0.20 -2.49", "Ta 2.04 -1.18 -2.53", "C -0.14 -1.62 -2.45", "C 4.23 -0.74 -2.41"]}, "heaped": {"shape": "three-dimensional", "raised_atoms": 1, "distances_between_neighbours_ang": [2.63, 2.63, 2.7, 2.94, 2.94], "each_atom's_nearest_in_the_slab_ang": ["Ta 4.17", "C 2.17", "C 2.23", "C 2.17"], "heights_over_the_clean_slab's_highest_atom_but_H_ang": [3.9, 2.07, 2.05, 2.07], "largest_move_of_a_slab_atom_but_H_ang": 0.11, "bader_charge_e": -0.98, "atoms'_Hirshfeld_moments_muB": [0.0, 0.0, 0.0, 0.0], "moment_of_the_cell_muB": 0.0, "work_function_eV": 4.38, "binding_within_the_cluster_lifted_off_and_frozen_eV": 5.58, "binding_of_that_frozen_cluster_to_the_slab_eV": 6.71, "distance_to_its_periodic_image_ang": 7.7, "atoms_from_its_middle_ang": ["Au 0.07 -0.33 1.38", "Au -1.71 -1.00 -0.45", "Au -0.32 1.60 -0.47", "Au 1.96 -0.27 -0.45"], "nearest_slab_atoms_ang": ["C -1.97 -1.58 -2.53", "C 2.42 -0.71 -2.53", "C -0.20 1.04 -2.63", "Ta -0.66 3.31 -2.60", "Ta 2.00 1.57 -2.63", "Ta -2.44 0.69 -2.64", "Ta 0.23 -1.17 -2.71"]}}, "lone_adatom": {"binding_against_the_free_atom_eV": {"r²SCAN+rVV10": 2.91, "RPBE": 2.07, "PBEsol": 2.82}, "in_r²SCAN+rVV10": {"each_atom's_nearest_in_the_slab_ang": ["Ta 2.80, Ta 2.81, C 2.84, C 2.84"], "heights_over_the_clean_slab's_highest_atom_but_H_ang": [2.23], "largest_move_of_a_slab_atom_but_H_ang": 0.11, "bader_charge_e": -0.53, "atoms'_Hirshfeld_moments_muB": [0.0], "moment_of_the_cell_muB": 0.0, "work_function_eV": 3.93}}, "free_atom's_unpaired_electrons": {"r²SCAN+rVV10": 1.0, "RPBE": 1.0, "PBEsol": 1.0}, "bulk_metal_cohesive_energy_eV": {"r²SCAN+rVV10": 3.82, "RPBE": 2.46, "PBEsol": 3.73}, "clean_slab_in_r²SCAN+rVV10": {"work_function_eV": 3.57}, "other_runs": "Those of the lone adatom, the clean slab and the other references are in this pair's record of two atoms, and each smaller cluster's in its own.", "notes_on_the_results": {"doubts": ["With 4 Au a learned potential gave a lower structure that came too near its periodic image, such as an endless chain, so a larger cell may hold a lower and longer shape."]}, "run_times": ["relaxations with a learned potential, and not DFT, 5 runs (108 atoms): 1 to 14 s each on one shared H100.", "search for a cluster's structures on the learned potential PET-MAD-S v1.6.0 (108 atoms): 432 s on 8 vCPUs (AMD EPYC).", "search for a cluster's structures on the learned potential PET-OMat-S v1.0.0 (108 atoms): 308 s on 8 vCPUs (AMD EPYC).", "r²SCAN+rVV10 points of a first look at a cluster, in the DFT code, 7 runs (108 atoms): 136 to 329 s each on 8 vCPUs (AMD EPYC, AMD EPYC 9755, Intel Xeon).", "r²SCAN+rVV10 points of a first look at a cluster (first steps chosen on PET-MAD-S v1.6.0, corrected to them), in the DFT code, 6 runs (108 atoms): 289 to 350 s each on 8 vCPUs (AMD EPYC 9755, Intel Xeon).", "r²SCAN+rVV10 points of a first look at a cluster (first steps chosen on PET-OMat-S v1.0.0, corrected to them), in the DFT code, 4 runs (108 atoms): 285 to 387 s each on 8 vCPUs (AMD EPYC 9755).", "r²SCAN+rVV10 points that relax a cluster (first steps chosen on PET-OMat-S v1.0.0, corrected to them), in the DFT code, 2 runs (108 atoms): 357 to 1,407 s each on 8 vCPUs (AMD EPYC 9755).", "r²SCAN+rVV10 points that relax a cluster (first steps chosen on PET-MAD-S v1.6.0, corrected to them), in the DFT code, 2 runs (108 atoms): 239 to 1,041 s each on 8 vCPUs (AMD EPYC 9755).", "r²SCAN+rVV10 points that relax a cluster, with the search for lower states, in the DFT code, 3 runs (108 atoms): 738 to 3,487 s each on 32 vCPUs (AMD EPYC, AMD EPYC 9755, Intel Xeon).", "RPBE points that relax a cluster, with the search for lower states, in the DFT code, 2 runs (108 atoms): 384 to 435 s each on 32 vCPUs (AMD EPYC, Intel Xeon).", "PBEsol points that relax a cluster, with the search for lower states, in the DFT code, 2 runs (108 atoms): 370 to 802 s each on 32 vCPUs (AMD EPYC 9755, Intel Xeon).", "r²SCAN+rVV10 single points of a cluster lifted off its slab, with the search for lower states, in the DFT code, 2 runs (4 atoms): 71 to 74 s each on 8 vCPUs (AMD EPYC, Intel Xeon)."]}